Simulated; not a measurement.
{"series": "Core-level shifts of the host's atoms around a guest on a site of N next to a vacancy of B in cubic BN", "what_changes": "the guest and the charge, and with them at times the shape or the kind of site", "about": "These values are gathered from the members' own records, and the series may have further members that aren't given here. A pair of members is compared in the methods that have both. The methods disagree on it if two put it in opposite orders, each by more than any stated margin, and it's otherwise too close to tell if one is within that margin. Signs are counted likewise. A percentage is null where the mean size is within the margin. Agreement between methods doesn't show that they're right.", "quantities": [{"quantity": "the B 1s shift of the defect's own B, or else of the one whose bonds it changes most, or if our count of bonds finds none, of the one within 5.5 Å that has the largest initial-state shift, against its own site in the perfect crystal (or, if it's on none, the mean of the sites), in eV", "methods_and_checks": ["Each is a ΔSCF shift in VASP, with a whole core hole, on r²SCAN's structure in a cell of 216 sites, and is positive for a higher binding energy. A small v is a vacancy. This method missed its lab check: r²SCAN's shifts of hosts' atoms were a mean 56% off those measured for the same bonds at surfaces, at interfaces and in films, mostly too large at charged defects and too small at neutral ones, and its shifts of guests were 89% off. That of Si–H in silicon had the wrong sign, and no metal's line was checked. In our test on one pair of gas molecules, the frozen core of this PAW file for B made the B 1s shift 7% larger than all-electron ΔSCF's in PySCF."], "members": [{"member": "C_N–v_B(-2)", "note": "The B is on or near a site of its own, 1.6 Å from the nearest part of the defect, and has 1 C at 1.55 Å and 3 N at 1.55 to 1.61 Å.", "r²SCAN": -2.07, "HSE06": -2.01, "PBEsol": -2.1}, {"member": "O_N–v_B(-2)", "note": "The B is on or near a site of its own, 1.5 Å from the nearest part of the defect, and has 1 O at 1.52 Å and 3 N at 1.55 to 1.57 Å.", "r²SCAN": -0.3, "HSE06": -0.3, "PBEsol": -0.33}, {"member": "S_N–v_B(-2)", "note": "The B is on or near a site of its own, 1.8 Å from the nearest part of the defect, and has 3 N at 1.55 to 1.56 Å and 1 S at 1.79 Å.", "r²SCAN": -1.84, "HSE06": -1.84, "PBEsol": -1.82}], "agreement": {"margin": 0.1, "all methods": {"on_each_member's_sign": {"agree": 3, "disagree": 0}, "on_each_pair's_order": {"agree": 3, "disagree": 0}}, "HSE06 against r²SCAN": {"on_each_member's_sign": {"agree": 3, "disagree": 0}, "on_each_pair's_order": {"agree": 3, "disagree": 0}, "mean_difference": 0.02, "mean_absolute_difference_as_percent_of_the_mean_size": 1.4, "mean_absolute_difference_in_changes_between_members_as_percent_of_their_mean_size": 3.4}, "PBEsol against r²SCAN": {"on_each_member's_sign": {"agree": 3, "disagree": 0}, "on_each_pair's_order": {"agree": 3, "disagree": 0}, "mean_difference": -0.0133, "mean_absolute_difference_as_percent_of_the_mean_size": 1.9, "mean_absolute_difference_in_changes_between_members_as_percent_of_their_mean_size": 2.8}}}, {"quantity": "the N 1s shift of any N that is bonded to H, or else of the defect's own N, or else of the one whose bonds it changes most, or if our count of bonds finds none, of the one within 5.5 Å that has the largest initial-state shift, against its own site in the perfect crystal (or, if it's on none, the mean of the sites), in eV", "methods_and_checks": ["Each is a ΔSCF shift in VASP, with a whole core hole, on r²SCAN's structure in a cell of 216 sites, and is positive for a higher binding energy. A small v is a vacancy. This method missed its lab check: r²SCAN's shifts of hosts' atoms were a mean 56% off those measured for the same bonds at surfaces, at interfaces and in films, mostly too large at charged defects and too small at neutral ones, and its shifts of guests were 89% off. That of Si–H in silicon had the wrong sign, and no metal's line was checked."], "members": [{"member": "C_N–v_B(-2)", "note": "The N is on or near a site of its own, 1.7 Å from the nearest part of the defect, and has 3 B at 1.47 to 1.49 Å.", "r²SCAN": -3.54, "HSE06": -3.62, "PBEsol": -3.53}, {"member": "O_N–v_B(-2)", "note": "The N is on or near a site of its own, 1.7 Å from the nearest part of the defect, and has 3 B at 1.46 to 1.47 Å.", "r²SCAN": -3.63, "HSE06": -3.74, "PBEsol": -3.62}, {"member": "S_N–v_B(-2)", "note": "The N is on or near a site of its own, 1.7 Å from the nearest part of the defect, and has 3 B at 1.47 Å.", "r²SCAN": -3.54, "HSE06": -3.63, "PBEsol": -3.49}], "agreement": {"margin": 0.1, "all methods": {"on_each_member's_sign": {"agree": 3, "disagree": 0}, "on_each_pair's_order": {"agree": 0, "disagree": 0, "too_close_to_tell": 3}}, "HSE06 against r²SCAN": {"on_each_member's_sign": {"agree": 3, "disagree": 0}, "on_each_pair's_order": {"agree": 0, "disagree": 0, "too_close_to_tell": 3}, "mean_difference": -0.0933, "mean_absolute_difference_as_percent_of_the_mean_size": 2.6, "mean_absolute_difference_in_changes_between_members_as_percent_of_their_mean_size": null}, "PBEsol against r²SCAN": {"on_each_member's_sign": {"agree": 3, "disagree": 0}, "on_each_pair's_order": {"agree": 0, "disagree": 0, "too_close_to_tell": 3}, "mean_difference": 0.0233, "mean_absolute_difference_as_percent_of_the_mean_size": 0.7, "mean_absolute_difference_in_changes_between_members_as_percent_of_their_mean_size": null}}}]}